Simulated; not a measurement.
{"series": "Diffusion of Ca along the Σ5 (210)[001] symmetric tilt boundary of metals", "what_changes": "the host", "about": "These values are gathered from the members' own records, and the series may have further members that aren't given here. A pair of members is compared in the methods that have both. The methods disagree on it if two put it in opposite orders, each by more than any stated margin, and it's otherwise too close to tell if one is within that margin. Signs are counted likewise. A percentage is null where the mean size is within the margin. Agreement between methods doesn't show that they're right.", "quantities": [{"quantity": "activation energy in the easiest direction, in eV", "methods_and_checks": ["r²SCAN forms and saddles in the DFT code, from a learned potential's search, with the other methods as single points on those structures, scaled to their own lattices. They're at 0 K, with one defect in a small periodic cell. Each activation energy counts from the lowest state in its own cell, so a boundary that binds the mover can have a higher one than the crystal and still carry more. H, B, C, N and O were made to travel only as interstitials. This sort missed its lab check, of activation energies in metals. Differences between guests in one metal were off by 0.41 eV, or 148% of their measured size. Differences between metals' self-diffusion were off by 0.50 eV, or 54% of their measured size. Most guests' measurements are of the triple product, which includes segregation, and were compared with the route's top over the guest in the perfect crystal. The median of three of our higher-energy boundaries stood for a polycrystal. Each was taken in its easiest direction, though a real polycrystal needs the harder ones too."], "members": [{"member": "Cu (fcc)", "r²SCAN": 2.21, "PBEsol": 2.21, "RPBE": 1.9}, {"member": "Mo (bcc)", "note": "For Ca in place of Mo, with one Mo vacancy, at the boundary: its highest hop along [001] moves 3 atoms at once, by 6.0 Å in all, in a cell only 7.0 Å wide, so its barrier may depend on that width.", "r²SCAN": 2.94, "PBEsol": 2.89, "RPBE": 2.71}, {"member": "Rh (fcc)", "note": "For Ca in place of Rh, with one Rh vacancy, at the boundary: in this narrow cell it can travel through its periodic image, by a closed row of displaced atoms or by leaving a part of itself behind, which is no lone defect's route. Such forms, and the hops whose proposed paths do so, were set aside. For Ca in place of Rh, with one Rh vacancy, at the boundary: its highest hop along [001] moves 4 atoms at once, by 6.9 Å in all, in a cell only 8.5 Å wide, so its barrier may depend on that width.", "r²SCAN": 2.69, "PBEsol": 2.96, "RPBE": 2.51}, {"member": "Ir (fcc)", "note": "For Ca as an interstitial, or on a site beside an interstitial Ir atom, at the boundary: in this narrow cell it can travel through its periodic image, by a closed row of displaced atoms or by leaving a part of itself behind, which is no lone defect's route. Such forms, and the hops whose proposed paths do so, were set aside. ", "r²SCAN": 3.37, "PBEsol": 3.58, "RPBE": 3.2}], "agreement": {"margin": 0.05, "all methods": {"on_each_member's_sign": {"agree": 4, "disagree": 0}, "on_each_pair's_order": {"agree": 5, "disagree": 1}}, "PBEsol against r²SCAN": {"on_each_member's_sign": {"agree": 4, "disagree": 0}, "on_each_pair's_order": {"agree": 5, "disagree": 1}, "mean_difference": 0.108, "mean_absolute_difference_as_percent_of_the_mean_size": 4.7, "mean_absolute_difference_in_changes_between_members_as_percent_of_their_mean_size": 31.4}, "RPBE against r²SCAN": {"on_each_member's_sign": {"agree": 4, "disagree": 0}, "on_each_pair's_order": {"agree": 6, "disagree": 0}, "mean_difference": -0.223, "mean_absolute_difference_as_percent_of_the_mean_size": 7.9, "mean_absolute_difference_in_changes_between_members_as_percent_of_their_mean_size": 12.6}}}, {"quantity": "segregation energy of the lowest state, in eV (negative where it's bound)", "methods_and_checks": ["r²SCAN forms and saddles in the DFT code, from a learned potential's search, with the other methods as single points on those structures, scaled to their own lattices. They're at 0 K, with one defect in a small periodic cell. Each activation energy counts from the lowest state in its own cell, so a boundary that binds the mover can have a higher one than the crystal and still carry more. H, B, C, N and O were made to travel only as interstitials. This sort missed its lab check, of activation energies in metals. Differences between guests in one metal were off by 0.41 eV, or 148% of their measured size. Differences between metals' self-diffusion were off by 0.50 eV, or 54% of their measured size. Most guests' measurements are of the triple product, which includes segregation, and were compared with the route's top over the guest in the perfect crystal. The median of three of our higher-energy boundaries stood for a polycrystal. Each was taken in its easiest direction, though a real polycrystal needs the harder ones too."], "members": [{"member": "Cu (fcc)", "r²SCAN": -2.47, "PBEsol": -2.41, "RPBE": -2.19}, {"member": "Mo (bcc)", "note": "For Ca in place of Mo, with one Mo vacancy, at the boundary: its highest hop along [001] moves 3 atoms at once, by 6.0 Å in all, in a cell only 7.0 Å wide, so its barrier may depend on that width.", "r²SCAN": -1.53, "PBEsol": -1.29, "RPBE": -1.43}, {"member": "Rh (fcc)", "note": "For Ca in place of Rh, with one Rh vacancy, at the boundary: in this narrow cell it can travel through its periodic image, by a closed row of displaced atoms or by leaving a part of itself behind, which is no lone defect's route. Such forms, and the hops whose proposed paths do so, were set aside. For Ca in place of Rh, with one Rh vacancy, at the boundary: its highest hop along [001] moves 4 atoms at once, by 6.9 Å in all, in a cell only 8.5 Å wide, so its barrier may depend on that width.", "r²SCAN": -1.93, "PBEsol": -1.93, "RPBE": -1.93}, {"member": "Ir (fcc)", "note": "For Ca as an interstitial, or on a site beside an interstitial Ir atom, at the boundary: in this narrow cell it can travel through its periodic image, by a closed row of displaced atoms or by leaving a part of itself behind, which is no lone defect's route. Such forms, and the hops whose proposed paths do so, were set aside. ", "r²SCAN": -2.26, "PBEsol": -2.15, "RPBE": -2.26}], "agreement": {"margin": 0.05, "all methods": {"on_each_member's_sign": {"agree": 4, "disagree": 0}, "on_each_pair's_order": {"agree": 5, "disagree": 1}}, "PBEsol against r²SCAN": {"on_each_member's_sign": {"agree": 4, "disagree": 0}, "on_each_pair's_order": {"agree": 6, "disagree": 0}, "mean_difference": 0.102, "mean_absolute_difference_as_percent_of_the_mean_size": 5.0, "mean_absolute_difference_in_changes_between_members_as_percent_of_their_mean_size": 24.4}, "RPBE against r²SCAN": {"on_each_member's_sign": {"agree": 4, "disagree": 0}, "on_each_pair's_order": {"agree": 5, "disagree": 1}, "mean_difference": 0.095, "mean_absolute_difference_as_percent_of_the_mean_size": 4.6, "mean_absolute_difference_in_changes_between_members_as_percent_of_their_mean_size": 29.8}}}, {"quantity": "activation energy in the easiest direction less the perfect crystal's, in eV", "methods_and_checks": ["r²SCAN forms and saddles in the DFT code, from a learned potential's search, with the other methods as single points on those structures, scaled to their own lattices. They're at 0 K, with one defect in a small periodic cell. Each activation energy counts from the lowest state in its own cell, so a boundary that binds the mover can have a higher one than the crystal and still carry more. H, B, C, N and O were made to travel only as interstitials. This sort missed its lab check, of activation energies in metals. Differences between guests in one metal were off by 0.41 eV, or 148% of their measured size. Differences between metals' self-diffusion were off by 0.50 eV, or 54% of their measured size. Most guests' measurements are of the triple product, which includes segregation, and were compared with the route's top over the guest in the perfect crystal. The median of three of our higher-energy boundaries stood for a polycrystal. Each was taken in its easiest direction, though a real polycrystal needs the harder ones too."], "members": [{"member": "Cu (fcc)", "r²SCAN": 0.86, "PBEsol": 0.74, "RPBE": 0.74}, {"member": "Mo (bcc)", "note": "For Ca in place of Mo, with one Mo vacancy, at the boundary: its highest hop along [001] moves 3 atoms at once, by 6.0 Å in all, in a cell only 7.0 Å wide, so its barrier may depend on that width.", "r²SCAN": -1.16, "PBEsol": -1.09, "RPBE": -0.96}, {"member": "Rh (fcc)", "note": "For Ca in place of Rh, with one Rh vacancy, at the boundary: in this narrow cell it can travel through its periodic image, by a closed row of displaced atoms or by leaving a part of itself behind, which is no lone defect's route. Such forms, and the hops whose proposed paths do so, were set aside. For Ca in place of Rh, with one Rh vacancy, at the boundary: its highest hop along [001] moves 4 atoms at once, by 6.9 Å in all, in a cell only 8.5 Å wide, so its barrier may depend on that width.", "r²SCAN": -0.47, "PBEsol": -0.55, "RPBE": -0.4}, {"member": "Ir (fcc)", "note": "For Ca as an interstitial, or on a site beside an interstitial Ir atom, at the boundary: in this narrow cell it can travel through its periodic image, by a closed row of displaced atoms or by leaving a part of itself behind, which is no lone defect's route. Such forms, and the hops whose proposed paths do so, were set aside. ", "r²SCAN": -0.41, "PBEsol": -0.57, "RPBE": -0.31}], "agreement": {"margin": 0.05, "all methods": {"on_each_member's_sign": {"agree": 4, "disagree": 0}, "on_each_pair's_order": {"agree": 5, "disagree": 0, "too_close_to_tell": 1}}, "PBEsol against r²SCAN": {"on_each_member's_sign": {"agree": 4, "disagree": 0}, "on_each_pair's_order": {"agree": 5, "disagree": 0, "too_close_to_tell": 1}, "mean_difference": -0.0725, "mean_absolute_difference_as_percent_of_the_mean_size": 14.8, "mean_absolute_difference_in_changes_between_members_as_percent_of_their_mean_size": 11.9}, "RPBE against r²SCAN": {"on_each_member's_sign": {"agree": 4, "disagree": 0}, "on_each_pair's_order": {"agree": 6, "disagree": 0}, "mean_difference": 0.0625, "mean_absolute_difference_as_percent_of_the_mean_size": 16.9, "mean_absolute_difference_in_changes_between_members_as_percent_of_their_mean_size": 16.2}}}, {"quantity": "activation energy of that mover's dilute flux in the easiest direction less the perfect crystal's, in eV (with the segregation energy counted)", "methods_and_checks": ["r²SCAN forms and saddles in the DFT code, from a learned potential's search, with the other methods as single points on those structures, scaled to their own lattices. They're at 0 K, with one defect in a small periodic cell. Each activation energy counts from the lowest state in its own cell, so a boundary that binds the mover can have a higher one than the crystal and still carry more. H, B, C, N and O were made to travel only as interstitials. This sort missed its lab check, of activation energies in metals. Differences between guests in one metal were off by 0.41 eV, or 148% of their measured size. Differences between metals' self-diffusion were off by 0.50 eV, or 54% of their measured size. Most guests' measurements are of the triple product, which includes segregation, and were compared with the route's top over the guest in the perfect crystal. The median of three of our higher-energy boundaries stood for a polycrystal. Each was taken in its easiest direction, though a real polycrystal needs the harder ones too."], "members": [{"member": "Cu (fcc)", "r²SCAN": -1.61, "PBEsol": -1.67, "RPBE": -1.44}, {"member": "Mo (bcc)", "note": "For Ca in place of Mo, with one Mo vacancy, at the boundary: its highest hop along [001] moves 3 atoms at once, by 6.0 Å in all, in a cell only 7.0 Å wide, so its barrier may depend on that width.", "r²SCAN": -2.69, "PBEsol": -2.38, "RPBE": -2.39}, {"member": "Rh (fcc)", "note": "For Ca in place of Rh, with one Rh vacancy, at the boundary: in this narrow cell it can travel through its periodic image, by a closed row of displaced atoms or by leaving a part of itself behind, which is no lone defect's route. Such forms, and the hops whose proposed paths do so, were set aside. For Ca in place of Rh, with one Rh vacancy, at the boundary: its highest hop along [001] moves 4 atoms at once, by 6.9 Å in all, in a cell only 8.5 Å wide, so its barrier may depend on that width.", "r²SCAN": -2.4, "PBEsol": -2.49, "RPBE": -2.33}, {"member": "Ir (fcc)", "note": "For Ca as an interstitial, or on a site beside an interstitial Ir atom, at the boundary: in this narrow cell it can travel through its periodic image, by a closed row of displaced atoms or by leaving a part of itself behind, which is no lone defect's route. Such forms, and the hops whose proposed paths do so, were set aside. ", "r²SCAN": -2.68, "PBEsol": -2.71, "RPBE": -2.58}], "agreement": {"margin": 0.05, "all methods": {"on_each_member's_sign": {"agree": 4, "disagree": 0}, "on_each_pair's_order": {"agree": 4, "disagree": 1, "too_close_to_tell": 1}}, "PBEsol against r²SCAN": {"on_each_member's_sign": {"agree": 4, "disagree": 0}, "on_each_pair's_order": {"agree": 4, "disagree": 1, "too_close_to_tell": 1}, "mean_difference": 0.0325, "mean_absolute_difference_as_percent_of_the_mean_size": 5.2, "mean_absolute_difference_in_changes_between_members_as_percent_of_their_mean_size": 34.9}, "RPBE against r²SCAN": {"on_each_member's_sign": {"agree": 4, "disagree": 0}, "on_each_pair's_order": {"agree": 5, "disagree": 0, "too_close_to_tell": 1}, "mean_difference": 0.16, "mean_absolute_difference_as_percent_of_the_mean_size": 6.8, "mean_absolute_difference_in_changes_between_members_as_percent_of_their_mean_size": 21.6}}}]}